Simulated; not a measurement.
{"material": "P6₃mc AlN(11-20) on P4₂/nmc ZrO₂(100)", "family": "junctions of semiconductors and insulators", "design": {"substrate": "ZrO2 P4_2/nmc", "film": "AlN", "fit": 1}, "method": "One abrupt interface between two stoichiometric slabs in vacuum, at 0 K, with the film strained to the substrate. Indices are on the axes of each space group's standard setting. Each crystal was relaxed beforehand in r²SCAN+rVV10 in VASP. The learned potential PET-MAD ranked its faces and endings, and with D3 chose the arrangement, and but for magnetic metals and some other magnets set the film's thinning and inner displacements and each slab's far face, which DFT holds as they are. r²SCAN+rVV10 in our DFT code (PAW, 480 eV, dipole correction) relaxed up to 6 Å on each side of the interface, and the same atoms of each slab alone, for up to three pairs of endings. The values are those of the pair with the highest work of separation less the cost of its two cuts, which is the potential's less what the bare slabs gain in DFT. Band edges are those of the unstrained bulk crystals in HSE06, plus any spin–orbit shift from r²SCAN in VASP, lined up by the atoms' potentials in each slab's middle, and followed to the interface along any field there.", "check_against_measurements": {"summary": "The valence offsets were compared with published measurements on 103 pairs, whatever face was measured, and the conduction offsets on 40, many of them derived from measured gaps. They were 0.91 and 0.93 eV off (root mean square). Half of the valence offsets were within 0.38 eV, but 19 missed by over 1 eV, and the worst by 3.9 eV. Sorted afterwards, those with a face that is said to be made neutral by a partly filled plane, or with a warning of a field, did no better than predicting no change, and those with a gap of over 6 eV were about 1.2 eV off. The work and the dipole are unchecked. About a fifth of the library was added after this comparison: most of its magnets, ordered alloys and semimetals, every crystal of over 24 atoms, and those with Pr, Nd or a noble gas.", "properties": {"valence offset": {"bar": "missed, with a mean error in a change of 0.92 eV, against a bar of 0.35 and 1.76 for predicting no change", "least_change_taken_as_resolved": "0.95 eV"}, "conduction offset": {"bar": "missed, with a mean error in a change of 0.70 eV, against a bar of 0.35 and 1.42 for predicting no change", "least_change_taken_as_resolved": "0.95 eV"}}}, "warnings": ["Nothing tests how far the two crystals would react in time, or whether this interface could be grown. Other faces, endings or oxygen contents can give very different values."], "caution": "Some of these results are doubtful; see the notes after them.", "substrate": {"formula": "ZrO2", "space_group": "P4_2/nmc", "lattice_lengths_A": [3.596, 3.596, 5.201], "face": "(100)", "cells_in_the_ending": 1, "outer_planes_before_relaxing": "ZrO₂, ZrO₂ at 1.8 Å", "on_the_relaxed_bare_face": "each element's outermost atom lies at a depth of 0.0 Å for O and 0.3 Å for Zr", "hse06_gap_eV": 5.69, "r2scan_rvv10_gap_without_spin_orbit_coupling_eV": 4.58, "spin_orbit_coupling_included": true, "bare_ionisation_energy_eV": 7.11, "bare_electron_affinity_eV": 1.42}, "film": {"formula": "AlN", "space_group": "P6_3mc", "lattice_lengths_A": [3.102, 3.102, 4.972], "face": "(11-20)", "cells_in_the_ending": 1, "outer_planes_before_relaxing": "Al₂N₂, Al₂N₂ at 1.6 Å", "on_the_relaxed_bare_face": "each element's outermost atom lies at a depth of 0.0 Å for N and 0.2 Å for Al", "note": "The lattice lengths are the unstrained crystal's, and the bare levels the strained film's.", "hse06_gap_eV": 5.64, "r2scan_rvv10_gap_without_spin_orbit_coupling_eV": 4.88, "spin_orbit_coupling_included": false, "bare_ionisation_energy_eV": 6.99, "bare_electron_affinity_eV": 1.34}, "fit": "2 cells of AlN(11-20) on 3 of ZrO₂(100), with [0001] along [001], in 56.1 Å² and 195 atoms; the film is strained by +4.6% and +0.4% in the plane and −0.9% along its normal", "values": {"valence_offset_eV": 1.51, "conduction_offset_eV": 1.46, "work_of_separation_J_per_m2": 1.85, "shortest_distance_across_A": 1.79, "interface_dipole_eV": 1.39, "alignment": "staggered (type II), with the lower conduction edge in ZrO₂ and the higher valence edge in AlN"}, "standard_errors": {}, "definitions": {"valence_offset_eV": "The film's valence edge less the substrate's.", "conduction_offset_eV": "The film's conduction edge less the substrate's.", "work_of_separation_J_per_m2": "The energy to part the interface into two relaxed slabs, with the film still strained.", "shortest_distance_across_A": "The shortest distance between an atom of the substrate and one of the film.", "interface_dipole_eV": "How far joining raises the film's levels against the substrate's, from where a common vacuum level puts them."}, "search": ["the learned potential PET-MAD, with D3's dispersion, relaxed 32 placings, and has a work of separation of 1.91 J/m² for this one", "ZrO₂ ends, before relaxing and in one cell of its face, in ZrO₂, ZrO₂ at 1.8 Å", "AlN ends, before relaxing and in one cell of its face, in Al₂N₂, Al₂N₂ at 1.6 Å"], "other_endings": [], "bonding": "shortest distance across 1.79 Å (Al–O, the film's atom first); contacts within 1.17 times their covalent radii and 0.7 Å of both atoms' shortest: Al–O 7.1 per nm² at 1.79–1.85 Å, N–Zr 5.3 per nm² at 2.26–2.32 Å", "structure": {"cell_A": [[0.0, 5.201, 0.0], [-10.788, 0.0, 0.0], [0.0, 0.0, 50.4]], "symbols": "Zr O O Zr O O Zr O O Zr O O Zr O O Zr O O Zr O O Zr O O Zr O O Zr O O Zr O O Zr O O Zr O O Zr O O Zr O O Zr O O Zr O O Zr O O Zr O O Zr O O Zr O O Zr O O Zr O O Zr O O Zr O O Zr O O Zr O O Zr O O Zr O O Zr O O Zr O O Zr O O Zr O O Al Al N N Al Al N N Al Al N N Al Al N N Al Al N N Al Al N N Al Al N N Al Al N N Al Al N N Al Al N N Al Al N N Al Al N N Al Al N N Al Al N N Al Al N N Al Al N N Al Al N N Al Al N N Al Al N N Al Al N N Al Al N N Al Al N N Al Al N N Al Al N N", "substrate_atoms": 99, "positions_from_the_learned_potential_A": [[-7.19, 2.11, 7.08], [-5.39, 0.98, 6.74], [-5.39, 3.43, 6.8], [-5.39, 4.76, 8.35], [-7.19, 0.75, 8.6], [-7.19, 3.39, 8.63], [-7.19, 2.55, 10.57], [-5.39, 1.6, 10.56], [-5.4, 4.19, 10.41], [-5.39, 0.0, 12.25], [-7.19, 1.04, 12.25], [-7.19, 3.64, 12.25], [-7.19, 2.6, 14.05], [-5.39, 1.56, 14.05], [-5.39, 4.16, 14.05], [-5.39, 0.0, 15.85], [-7.19, 1.04, 15.85], [-7.19, 3.64, 15.85], [-7.19, 2.6, 17.64], [-5.39, 1.56, 17.64], [-5.39, 4.16, 17.64], [-5.39, 0.0, 19.44], [-7.19, 1.04, 19.44], [-7.19, 3.64, 19.44], [-7.13, 2.61, 21.23], [-5.35, 1.57, 21.21], [-5.42, 4.16, 21.3], [-5.32, 5.02, 23.16], [-7.02, 1.03, 23.08], [-7.48, 3.67, 22.99], [-7.24, 2.39, 24.72], [-5.5, 1.2, 25.27], [-5.44, 3.52, 24.42], [-3.6, 2.11, 7.08], [-1.8, 0.98, 6.74], [-1.8, 3.43, 6.8], [-1.8, 4.76, 8.35], [-3.59, 0.75, 8.6], [-3.6, 3.39, 8.63], [-3.59, 2.55, 10.57], [-1.8, 1.6, 10.56], [-1.8, 4.19, 10.41], [-1.8, 0.0, 12.25], [-3.6, 1.04, 12.25], [-3.6, 3.64, 12.25], [-3.6, 2.6, 14.05], [-1.8, 1.56, 14.05], [-1.8, 4.16, 14.05], [-1.8, 0.0, 15.85], [-3.6, 1.04, 15.85], [-3.6, 3.64, 15.85], [-3.6, 2.6, 17.64], [-1.8, 1.56, 17.64], [-1.8, 4.16, 17.64], [-1.8, 0.0, 19.44], [-3.6, 1.04, 19.44], [-3.6, 3.64, 19.44], [-3.61, 2.61, 21.2], [-1.91, 1.51, 21.28], [-1.64, 4.13, 21.24], [-1.75, 5.2, 23.02], [-3.59, 1.01, 23.28], [-3.38, 3.62, 22.95], [-3.76, 2.41, 24.82], [-0.97, 1.34, 24.98], [-2.81, 4.1, 25.3], [-0.0, 2.11, 7.08], [-8.99, 0.98, 6.74], [-8.99, 3.43, 6.8], [-8.99, 4.76, 8.35], [-10.79, 0.75, 8.6], [-0.0, 3.39, 8.63], [-10.78, 2.55, 10.57], [-8.99, 1.6, 10.56], [-8.99, 4.19, 10.41], [-8.99, 0.0, 12.25], [0.0, 1.04, 12.25], [0.0, 3.64, 12.25], [0.0, 2.6, 14.05], [-8.99, 1.56, 14.05], [-8.99, 4.16, 14.05], [-8.99, 0.0, 15.85], [0.0, 1.04, 15.85], [0.0, 3.64, 15.85], [0.0, 2.6, 17.64], [-8.99, 1.56, 17.64], [-8.99, 4.16, 17.64], [-8.99, 0.0, 19.44], [0.0, 1.04, 19.44], [0.0, 3.64, 19.44], [-10.79, 2.59, 21.25], [-8.88, 1.54, 21.27], [-9.17, 4.14, 21.21], [-8.95, 0.1, 22.94], [-0.02, 0.9, 22.53], [-0.09, 3.75, 23.34], [-10.5, 2.96, 25.1], [-9.13, 1.6, 24.36], [-8.66, 3.95, 25.39], [-3.65, 0.9, 43.5], [-10.48, 3.5, 43.5], [-3.5, 4.32, 43.66], [-10.63, 1.72, 43.66], [-0.79, 1.02, 42.23], [-2.55, 3.62, 42.23], [-0.78, 4.27, 42.2], [-2.56, 1.67, 42.2], [-3.48, 1.01, 40.63], [-10.65, 3.61, 40.63], [-3.47, 4.25, 40.64], [-10.66, 1.65, 40.64], [-0.77, 1.0, 39.11], [-2.57, 3.6, 39.11], [-0.78, 4.26, 39.11], [-2.56, 1.66, 39.11], [-3.47, 1.0, 37.58], [-10.66, 3.6, 37.58], [-3.47, 4.26, 37.58], [-10.65, 1.66, 37.58], [-0.77, 1.0, 36.04], [-2.57, 3.6, 36.04], [-0.78, 4.26, 36.04], [-2.56, 1.66, 36.04], [-3.47, 1.0, 34.51], [-10.66, 3.6, 34.5], [-3.47, 4.26, 34.5], [-10.65, 1.66, 34.51], [-0.77, 1.0, 32.97], [-2.57, 3.6, 32.97], [-0.78, 4.26, 32.97], [-2.56, 1.66, 32.97], [-3.47, 1.0, 31.43], [-10.66, 3.61, 31.43], [-3.47, 4.26, 31.45], [-10.66, 1.65, 31.4], [-0.77, 1.01, 29.84], [-2.56, 3.61, 29.92], [-0.78, 4.25, 29.89], [-2.56, 1.66, 29.9], [-3.52, 1.02, 28.38], [-10.64, 3.6, 28.37], [-3.45, 4.29, 28.4], [-10.7, 1.64, 28.18], [-1.08, 0.84, 26.72], [-2.44, 3.61, 26.98], [-0.66, 4.18, 26.81], [-2.75, 1.75, 26.85], [-9.04, 0.9, 43.5], [-5.09, 3.5, 43.5], [-8.9, 4.32, 43.66], [-5.23, 1.72, 43.66], [-6.18, 1.02, 42.23], [-7.95, 3.62, 42.23], [-6.17, 4.27, 42.2], [-7.95, 1.67, 42.2], [-8.87, 1.01, 40.63], [-5.26, 3.61, 40.63], [-8.86, 4.25, 40.64], [-5.27, 1.65, 40.64], [-6.17, 1.0, 39.11], [-7.96, 3.6, 39.11], [-6.17, 4.26, 39.11], [-7.96, 1.66, 39.11], [-8.86, 1.0, 37.58], [-5.26, 3.6, 37.58], [-8.87, 4.26, 37.58], [-5.26, 1.66, 37.58], [-6.17, 1.0, 36.04], [-7.96, 3.6, 36.04], [-6.17, 4.26, 36.04], [-7.96, 1.66, 36.04], [-8.86, 1.0, 34.51], [-5.26, 3.6, 34.5], [-8.87, 4.26, 34.5], [-5.26, 1.66, 34.51], [-6.17, 1.0, 32.97], [-7.96, 3.6, 32.97], [-6.17, 4.26, 32.97], [-7.96, 1.66, 32.97], [-8.87, 1.01, 31.42], [-5.26, 3.6, 31.45], [-8.88, 4.26, 31.45], [-5.26, 1.66, 31.45], [-6.19, 1.0, 29.92], [-7.95, 3.62, 29.94], [-6.16, 4.26, 29.96], [-7.99, 1.67, 29.88], [-8.87, 1.04, 28.26], [-5.26, 3.59, 28.39], [-8.91, 4.31, 28.45], [-5.26, 1.65, 28.42], [-6.15, 0.86, 26.95], [-7.91, 3.67, 27.05], [-6.23, 4.26, 27.03], [-7.81, 1.77, 26.85]], "relaxed_positions_A": [[-7.19, 2.11, 7.08], [-5.39, 0.98, 6.74], [-5.39, 3.43, 6.8], [-5.39, 4.76, 8.35], [-7.19, 0.75, 8.6], [-7.19, 3.39, 8.63], [-7.19, 2.55, 10.57], [-5.39, 1.6, 10.56], [-5.4, 4.19, 10.41], [-5.39, 0.0, 12.25], [-7.19, 1.04, 12.25], [-7.19, 3.64, 12.25], [-7.19, 2.6, 14.05], [-5.39, 1.56, 14.05], [-5.39, 4.16, 14.05], [-5.39, 0.0, 15.85], [-7.19, 1.04, 15.85], [-7.19, 3.64, 15.85], [-7.19, 2.6, 17.64], [-5.39, 1.56, 17.64], [-5.39, 4.16, 17.64], [-5.39, 0.0, 19.44], [-7.19, 1.04, 19.44], [-7.19, 3.64, 19.44], [-7.13, 2.62, 21.25], [-5.35, 1.58, 21.19], [-5.42, 4.17, 21.31], [-5.32, 5.01, 23.19], [-7.02, 1.06, 23.06], [-7.47, 3.69, 23.0], [-7.24, 2.39, 24.73], [-5.5, 1.17, 25.26], [-5.43, 3.51, 24.43], [-3.6, 2.11, 7.08], [-1.8, 0.98, 6.74], [-1.8, 3.43, 6.8], [-1.8, 4.76, 8.35], [-3.59, 0.75, 8.6], [-3.6, 3.39, 8.63], [-3.59, 2.55, 10.57], [-1.8, 1.6, 10.56], [-1.8, 4.19, 10.41], [-1.8, 0.0, 12.25], [-3.6, 1.04, 12.25], [-3.6, 3.64, 12.25], [-3.6, 2.6, 14.05], [-1.8, 1.56, 14.05], [-1.8, 4.16, 14.05], [-1.8, 0.0, 15.85], [-3.6, 1.04, 15.85], [-3.6, 3.64, 15.85], [-3.6, 2.6, 17.64], [-1.8, 1.56, 17.64], [-1.8, 4.16, 17.64], [-1.8, 0.0, 19.44], [-3.6, 1.04, 19.44], [-3.6, 3.64, 19.44], [-3.61, 2.62, 21.21], [-1.91, 1.52, 21.26], [-1.65, 4.14, 21.24], [-1.76, 5.2, 23.02], [-3.59, 1.03, 23.27], [-3.39, 3.64, 22.95], [-3.75, 2.4, 24.84], [-0.96, 1.34, 24.98], [-2.81, 4.09, 25.3], [-0.0, 2.11, 7.08], [-8.99, 0.98, 6.74], [-8.99, 3.43, 6.8], [-8.99, 4.76, 8.35], [-10.79, 0.75, 8.6], [-0.0, 3.39, 8.63], [-10.78, 2.55, 10.57], [-8.99, 1.6, 10.56], [-8.99, 4.19, 10.41], [-8.99, 0.0, 12.25], [0.0, 1.04, 12.25], [0.0, 3.64, 12.25], [0.0, 2.6, 14.05], [-8.99, 1.56, 14.05], [-8.99, 4.16, 14.05], [-8.99, 0.0, 15.85], [0.0, 1.04, 15.85], [0.0, 3.64, 15.85], [0.0, 2.6, 17.64], [-8.99, 1.56, 17.64], [-8.99, 4.16, 17.64], [-8.99, 0.0, 19.44], [0.0, 1.04, 19.44], [0.0, 3.64, 19.44], [-10.79, 2.59, 21.26], [-8.88, 1.54, 21.26], [-9.16, 4.14, 21.21], [-8.95, 0.12, 22.95], [-0.03, 0.92, 22.54], [-0.09, 3.75, 23.34], [-10.51, 2.98, 25.11], [-9.13, 1.6, 24.37], [-8.68, 3.94, 25.4], [-3.65, 0.9, 43.51], [-10.48, 3.5, 43.51], [-3.5, 4.33, 43.67], [-10.63, 1.73, 43.67], [-0.79, 1.02, 42.24], [-2.56, 3.62, 42.24], [-0.78, 4.27, 42.21], [-2.56, 1.67, 42.21], [-3.48, 1.01, 40.64], [-10.66, 3.61, 40.64], [-3.47, 4.26, 40.65], [-10.67, 1.66, 40.66], [-0.78, 1.01, 39.12], [-2.57, 3.61, 39.12], [-0.78, 4.26, 39.12], [-2.56, 1.66, 39.12], [-3.47, 1.01, 37.59], [-10.66, 3.61, 37.59], [-3.48, 4.26, 37.59], [-10.66, 1.66, 37.59], [-0.78, 1.01, 36.05], [-2.57, 3.61, 36.05], [-0.78, 4.26, 36.05], [-2.57, 1.66, 36.05], [-3.47, 1.01, 34.52], [-10.66, 3.61, 34.52], [-3.48, 4.26, 34.52], [-10.66, 1.66, 34.52], [-0.78, 1.01, 32.98], [-2.57, 3.61, 32.98], [-0.78, 4.26, 32.98], [-2.57, 1.66, 32.98], [-3.47, 1.01, 31.44], [-10.66, 3.61, 31.44], [-3.47, 4.26, 31.45], [-10.67, 1.66, 31.4], [-0.77, 1.01, 29.85], [-2.57, 3.61, 29.93], [-0.78, 4.26, 29.9], [-2.55, 1.67, 29.9], [-3.52, 1.03, 28.38], [-10.64, 3.6, 28.38], [-3.45, 4.29, 28.39], [-10.71, 1.64, 28.17], [-1.08, 0.85, 26.72], [-2.44, 3.61, 26.98], [-0.66, 4.19, 26.81], [-2.76, 1.75, 26.84], [-9.05, 0.9, 43.51], [-5.09, 3.5, 43.51], [-8.9, 4.33, 43.67], [-5.24, 1.73, 43.67], [-6.18, 1.02, 42.24], [-7.95, 3.62, 42.24], [-6.18, 4.27, 42.21], [-7.96, 1.67, 42.21], [-8.87, 1.01, 40.64], [-5.26, 3.61, 40.64], [-8.86, 4.26, 40.65], [-5.27, 1.66, 40.66], [-6.17, 1.01, 39.12], [-7.96, 3.61, 39.12], [-6.17, 4.26, 39.12], [-7.96, 1.66, 39.12], [-8.87, 1.01, 37.59], [-5.27, 3.61, 37.59], [-8.87, 4.26, 37.59], [-5.26, 1.66, 37.59], [-6.17, 1.01, 36.05], [-7.96, 3.61, 36.05], [-6.17, 4.26, 36.05], [-7.96, 1.66, 36.05], [-8.87, 1.01, 34.52], [-5.27, 3.61, 34.52], [-8.87, 4.26, 34.52], [-5.26, 1.66, 34.52], [-6.17, 1.01, 32.98], [-7.96, 3.61, 32.98], [-6.17, 4.26, 32.98], [-7.96, 1.66, 32.98], [-8.87, 1.01, 31.43], [-5.26, 3.6, 31.46], [-8.88, 4.27, 31.46], [-5.26, 1.66, 31.45], [-6.19, 1.0, 29.93], [-7.95, 3.62, 29.95], [-6.16, 4.26, 29.96], [-7.99, 1.67, 29.88], [-8.86, 1.04, 28.26], [-5.26, 3.58, 28.4], [-8.91, 4.3, 28.45], [-5.27, 1.65, 28.42], [-6.14, 0.85, 26.95], [-7.91, 3.67, 27.06], [-6.22, 4.25, 27.01], [-7.81, 1.76, 26.83]], "largest_force_eV_per_A": 0.013}, "notes_on_the_results": {"warnings": ["The crystals have begun to react or mix, and the values include that. These atoms have lost at least half of their shortest bonds to their own crystal, and are bonded to the other: 1 O of ZrO₂ (from Zr to Al)."]}, "run_times": ["structure search with the learned potential PET-MAD and D3 (195 atoms): 394 s on 16 vCPUs (Intel Xeon).", "r²SCAN+rVV10 potentials and edges of a bulk crystal in our DFT code, 2 runs (4 to 6 atoms): 4 s each on 16 vCPUs (AMD EPYC).", "HSE06 band edges of a bulk crystal in our DFT code, 2 runs (4 to 6 atoms): 6 to 8 s each on 16 vCPUs (AMD EPYC, Intel Xeon).", "r²SCAN+rVV10 relaxation of a slab in our DFT code, 3 runs (96 to 195 atoms): 39 to 365 s each on 16 vCPUs (AMD EPYC).", "r²SCAN+rVV10 single point of a slab in our DFT code, 3 runs (96 to 195 atoms): 23 to 95 s each on 16 vCPUs (AMD EPYC, Intel Xeon)."]}